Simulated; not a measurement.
{"material": "P6₃/mmc Er(0001) on P6₃/mmc WS₂(0001)", "family": "metals on semiconductors and insulators", "design": {"substrate": "WS2", "film": "Er", "fit": 1}, "method": "One abrupt interface between two stoichiometric slabs in vacuum, at 0 K, with the film strained to the substrate. Indices are on the axes of each space group's standard setting. Each crystal was relaxed beforehand in r²SCAN+rVV10 in VASP. The learned potential PET-MAD ranked its faces and endings, and with D3 chose the arrangement, and but for magnetic metals and some other magnets set the film's thinning and inner displacements and each slab's far face, which DFT holds as they are. r²SCAN+rVV10 in our DFT code (PAW, 480 eV, dipole correction) relaxed up to 6 Å on each side of the interface, and the same atoms of each slab alone, for up to three pairs of endings. The values are those of the pair with the highest work of separation less the cost of its two cuts, which is the potential's less what the bare slabs gain in DFT. Band edges are those of the unstrained bulk crystals in HSE06, plus any spin–orbit shift from r²SCAN in VASP, lined up by the atoms' potentials in each slab's middle, and followed to the interface along any field there.", "check_against_measurements": {"summary": "The barriers were compared with published measurements on 249 pairs, whatever face was measured and with a pair's two barriers related by its measured gap, and were 0.45 eV off for electrons and 0.53 for holes (root mean square), with the largest misses on wide gaps. Their differences between two substrates under one metal beat predicting none, though for electrons only narrowly without the gaps of over 5 eV, but those between two metals on one substrate didn't: they were 0.44 eV off against 0.38, though 70% of those measured at 0.2 eV or more had the right sign. The works were compared with those of 62 pairs, mostly from liquid drops on ceramics or glass and then raised by 28% (the median by which the solid metals' calculated surface energies exceed their liquids' measured surface tensions), and were 0.76 J/m² too high on average, most of all on nitrides, SiC and diamond, and their differences were worse than predicting none (1.04 against 0.54 J/m²). The dipole is unchecked. Where two metals' barriers were calculated to differ by 0.65 eV or more, the measured difference was typically a third of that, so a ranking of metals is the calculation's, and may not hold in real contacts. The 25 electron barriers that were calculated at 0.6 eV or less, with 1.5 eV or more for holes, were 0.5 eV too low on average. About a fifth of the library was added after this comparison: most of its magnets, ordered alloys and semimetals, every crystal of over 24 atoms, and those with Pr, Nd or a noble gas. Eleven electron barriers with those metals, seven of them Cr's, were then 0.77 eV off, or 0.43 without Cr on BN, which was 2.2 eV too low. Three more were stopped unfinished.", "properties": {"electron barrier": {"bar": "missed, with an error in a change of substrate of 0.63 eV, against a bar of 0.40 and 1.31 for predicting no change", "least_change_taken_as_resolved": "0.65 eV"}, "hole barrier": {"bar": "missed, with an error in a change of substrate of 0.80 eV, against a bar of 0.40 and 1.71 for predicting no change", "least_change_taken_as_resolved": "0.8 eV"}}, "failed": {"a barrier's change between two metals on one substrate": "an error of 0.44 eV, against a bar of 0.40 and 0.38 for predicting no change", "work of separation": "an error in a change of 1.04 J/m², against a bar of 0.45 and 0.54 for predicting no change"}}, "known_limit": "Against measurements of liquid metals on crystals with a gap, this method's works of separation did worse than predicting no change. They are those of ideal, clean faces, and can be many times the measured ones, above all on diamond, SiC and nitrides. Where our DFT code holds a lanthanide's 4f shell in the core, it uses pslibrary's PAW files with an added f projector. That projector was set by agreement with VASP, so a repeat in VASP isn't wholly independent.", "warnings": ["The 4f electrons of Er are held in the core, as for a trivalent atom, by pslibrary's PAW files with an added f projector that was set by agreement with VASP.", "Nothing tests how far the two crystals would react in time, or whether this interface could be grown. Other faces, endings or oxygen contents can give very different values."], "substrate": {"formula": "WS2", "space_group": "P6_3/mmc", "lattice_lengths_A": [3.167, 3.167, 12.419], "face": "(0001)", "cells_in_the_ending": 1, "outer_planes_before_relaxing": "S, W at 1.6 Å", "on_the_relaxed_bare_face": "each element's outermost atom lies at a depth of 0.0 Å for S and 1.6 Å for W", "hse06_gap_eV": 1.5, "r2scan_rvv10_gap_without_spin_orbit_coupling_eV": 1.11, "spin_orbit_coupling_included": true, "bare_ionisation_energy_eV": 5.46, "bare_electron_affinity_eV": 3.95}, "film": {"formula": "Er", "space_group": "P6_3/mmc", "lattice_lengths_A": [3.568, 3.568, 5.516], "face": "(0001)", "cells_in_the_ending": 1, "outer_planes_before_relaxing": "Er, Er at 2.8 Å", "note": "The lattice lengths are the unstrained crystal's, and the bare levels the strained film's.", "bare_work_function_eV": 3.29}, "fit": "3 cells of Er(0001) on 4 of WS₂(0001), with [01-10] along [11-20], in 34.8 Å² and 63 atoms; the film is strained by +2.5% and +2.5% in the plane and −1.7% along its normal", "values": {"electron_barrier_eV": 0.55, "hole_barrier_eV": 0.96, "work_of_separation_J_per_m2": 1.51, "shortest_distance_across_A": 2.69, "interface_dipole_eV": -1.21}, "standard_errors": {}, "definitions": {"electron_barrier_eV": "The substrate's conduction edge less the Fermi level.", "hole_barrier_eV": "The Fermi level less the substrate's valence edge.", "work_of_separation_J_per_m2": "The energy to part the interface into two relaxed slabs, with the film still strained.", "shortest_distance_across_A": "The shortest distance between an atom of the substrate and one of the film.", "interface_dipole_eV": "How far joining raises the film's levels against the substrate's, from where a common vacuum level puts them."}, "search": ["the learned potential PET-MAD, with D3's dispersion, relaxed 32 placings, and has a work of separation of 1.91 J/m² for this one", "WS₂ ends, before relaxing and in one cell of its face, in S, W at 1.6 Å", "Er ends, before relaxing and in one cell of its face, in Er, Er at 2.8 Å", "the potential has no spin, and was given Y in place of Er"], "other_endings": [], "bonding": "shortest distance across 2.69 Å (Er–S, the film's atom first); contacts within 1.17 times their covalent radii and 0.7 Å of both atoms' shortest: Er–S 20.1 per nm² at 2.69–2.87 Å", "structure": {"cell_A": [[6.335, 0.0, 0.0], [-3.167, 5.486, 0.0], [0.0, 0.0, 50.4]], "symbols": "S W S S W S S W S S W S S W S S W S S W S S W S S W S S W S S W S S W S S W S S W S S W S S W S Er Er Er Er Er Er Er Er Er Er Er Er Er Er Er", "substrate_atoms": 48, "positions_from_the_learned_potential_A": [[1.58, 0.91, 7.56], [-0.0, 1.83, 9.12], [1.58, 0.91, 10.68], [-0.0, 1.83, 13.73], [1.58, 0.91, 15.29], [-0.0, 1.83, 16.86], [1.58, 0.91, 19.94], [-0.0, 1.83, 21.5], [1.58, 0.91, 23.07], [0.01, 1.82, 26.11], [1.58, 0.92, 27.71], [-0.03, 1.85, 29.28], [0.0, 3.66, 7.56], [-1.58, 4.57, 9.12], [0.0, 3.66, 10.68], [-1.58, 4.57, 13.73], [-0.0, 3.66, 15.29], [-1.58, 4.57, 16.86], [-0.0, 3.66, 19.94], [-1.58, 4.57, 21.5], [-0.0, 3.66, 23.07], [-1.59, 4.59, 26.11], [0.0, 3.66, 27.66], [-1.59, 4.54, 29.28], [4.75, 0.91, 7.56], [3.17, 1.83, 9.12], [4.75, 0.91, 10.68], [3.17, 1.83, 13.73], [4.75, 0.91, 15.29], [3.17, 1.83, 16.86], [4.75, 0.91, 19.94], [3.17, 1.83, 21.5], [4.75, 0.91, 23.07], [3.15, 1.82, 26.11], [4.75, 0.91, 27.66], [3.2, 1.85, 29.28], [3.17, 3.66, 7.56], [1.58, 4.57, 9.12], [3.17, 3.66, 10.68], [1.58, 4.57, 13.73], [3.17, 3.66, 15.29], [1.58, 4.57, 16.86], [3.17, 3.66, 19.94], [1.58, 4.57, 21.5], [3.17, 3.66, 23.07], [1.58, 4.57, 26.08], [3.16, 3.66, 27.66], [1.58, 4.57, 29.21], [1.58, 4.57, 42.84], [2.64, 2.75, 40.12], [1.58, 4.58, 37.29], [2.65, 2.7, 34.43], [1.58, 4.58, 31.91], [1.58, 0.91, 42.84], [-0.53, 4.58, 40.12], [1.58, 0.93, 37.29], [-0.58, 4.6, 34.42], [1.58, 0.92, 31.42], [4.75, 2.74, 42.84], [-0.53, 0.92, 40.12], [-1.58, 2.76, 37.29], [-0.49, 0.96, 34.43], [4.75, 2.74, 31.61]], "relaxed_positions_A": [[1.58, 0.91, 7.56], [-0.0, 1.83, 9.12], [1.58, 0.91, 10.68], [0.0, 1.83, 13.73], [1.58, 0.91, 15.29], [0.0, 1.83, 16.86], [1.58, 0.91, 19.94], [0.0, 1.83, 21.5], [1.58, 0.91, 23.07], [0.02, 1.82, 26.17], [1.58, 0.92, 27.77], [-0.04, 1.85, 29.38], [0.0, 3.66, 7.56], [-1.58, 4.57, 9.12], [0.0, 3.66, 10.68], [-1.58, 4.57, 13.73], [0.0, 3.66, 15.29], [-1.58, 4.57, 16.86], [0.0, 3.66, 19.94], [-1.58, 4.57, 21.5], [0.0, 3.66, 23.07], [-1.58, 4.6, 26.17], [0.02, 3.67, 27.7], [-1.58, 4.53, 29.39], [4.75, 0.91, 7.56], [3.17, 1.83, 9.12], [4.75, 0.91, 10.68], [3.17, 1.83, 13.73], [4.75, 0.91, 15.29], [3.17, 1.83, 16.86], [4.75, 0.91, 19.94], [3.17, 1.83, 21.5], [4.75, 0.91, 23.07], [3.14, 1.82, 26.17], [4.74, 0.9, 27.7], [3.2, 1.86, 29.39], [3.17, 3.66, 7.56], [1.58, 4.57, 9.12], [3.17, 3.66, 10.68], [1.58, 4.57, 13.73], [3.17, 3.66, 15.29], [1.58, 4.57, 16.86], [3.17, 3.66, 19.94], [1.58, 4.57, 21.5], [3.17, 3.66, 23.07], [1.58, 4.58, 26.13], [3.15, 3.68, 27.7], [1.58, 4.58, 29.27], [1.58, 4.56, 42.65], [2.63, 2.74, 39.93], [1.58, 4.58, 37.09], [2.66, 2.68, 34.38], [1.58, 4.57, 31.95], [1.58, 0.91, 42.65], [-0.54, 4.57, 39.93], [1.58, 0.92, 37.09], [-0.61, 4.59, 34.37], [1.58, 0.92, 31.43], [4.74, 2.74, 42.65], [-0.54, 0.91, 39.93], [-1.59, 2.75, 37.09], [-0.48, 0.98, 34.38], [4.74, 2.74, 31.63]], "largest_force_eV_per_A": 0.052}, "run_times": ["structure search with the learned potential PET-MAD and D3 (63 atoms): 83 s on 16 vCPUs (AMD EPYC).", "r²SCAN+rVV10 potentials and edges of a bulk crystal in our DFT code (6 atoms): 7 s on 16 vCPUs (AMD EPYC).", "HSE06 band edges of a bulk crystal in our DFT code (6 atoms): 10 s on 16 vCPUs (AMD EPYC).", "r²SCAN+rVV10 relaxation of a slab in our DFT code, 3 runs (15 to 63 atoms): 35 to 313 s each on 16 vCPUs (AMD EPYC).", "r²SCAN+rVV10 single point of a slab in our DFT code, 3 runs (15 to 63 atoms): 30 to 111 s each on 16 vCPUs (AMD EPYC)."]}